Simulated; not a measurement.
{"formula": "Y3Pt2Si4", "space_group": "C2/m", "property": "Bader charges", "method": {"name": "r²SCAN, with Bader's analysis of the density", "program": "our DFT code", "known_error": "In our tests on over 100 crystals, our DFT code's and VASP's mean charges of an element differed by 0.01 e in the median, and by about 0.3 e at most, in perchlorates, where our DFT code's match a calculation with all the electrons."}, "notes": ["Sites are numbered by element in the order of the structure's list, and are given only where an element's atoms differ by 0.05 e or more.", "A Bader charge is not an oxidation state: in a salt it's usually smaller, and in an alloy it also counts how the atoms share the space.", "Our own script averages the atoms' charges, and gives any maximum of the density on a bond between two like atoms of a non-metal or metalloid to those atoms.", "Electrons between the atoms, as in an electride, count as an atom's unless the density has a maximum there.", "The values leave out spin–orbit coupling."], "values": {"mean_charges_e": {"Y": 1.8, "Pt": -2.24, "Si": -0.23}, "charges_of_unlike_sites_e": {"Si1": -0.01, "Si2": -0.45}, "mean_basin_volumes_Å3": {"Y": 15.1, "Pt": 28.2, "Si": 18.9}}, "structure": {"cell": {"a": 10.804, "b": 4.108, "c": 8.152, "beta": 101.25}, "sites": [["Y", "2a", 0, 0, 0], ["Y", "4i", 0.3344, 0, 0.3344], ["Pt", "4i", 0.3912, 0, 0.7219], ["Si", "4i", 0.0534, 0, 0.3873], ["Si", "4i", 0.2759, 0, 0.9379]], "relaxed_in": "r²SCAN", "starting_structure": "a guess, made by putting other elements into a known structure and scaling its cell"}, "ground_state": {"method": "r²SCAN", "program": "our DFT code", "energy_above_hull_meV_per_atom": 9, "magnetic_order": "none"}, "run_times": {"this_property": ["Our DFT code, r²SCAN single point with Bader charges (9 atoms, 576 k-points): 11 s on 16 vCPUs (AMD EPYC)."]}}